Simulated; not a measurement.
{"formula": "Ta2AgAl3", "space_group": "P6_3/mmc", "property": "plasma frequency and Fermi velocity", "method": {"name": "r²SCAN", "program": "The DFT code and BoltzTraP2 26.3.1", "known_error": "In our tests on 28 metals, its plasma frequencies missed the measured ones by 13% in the median and were mostly too high, most of all in the magnets Fe and FeSn, at 1.7 and 2.6 times the measured."}, "notes": ["BoltzTraP2 interpolated the bands from 259 irreducible k-points. The sums over the Fermi surface are at 300 K, without spin–orbit coupling. The plasma frequency is Drude's, unscreened. All electrons are taken to have one mean free path λ, which isn't calculated. Correlations that make electrons heavier are left out."], "structure": {"cell": {"a": 5.19, "c": 8.119}, "sites": [["Ta", "4f", "1/3", "2/3", 0.0704], ["Ag", "2a", 0, 0, 0], ["Al", "6h", 0.8272, 0.6544, 0.25]], "relaxed_in": "r²SCAN", "starting_structure": "a guess, made by putting other elements into a known structure and scaling its cell"}, "values": {"plasma_frequency_eV": 2.58, "rms_fermi_velocity_1e5_m_per_s": 4.65, "resistivity_times_mean_free_path_1e-16_ohm_m2": 35.5, "lowest_plasma_frequency_eV": 1.98, "highest_plasma_frequency_eV": 3.5, "resistivity_times_mean_free_path_along_best_axis_1e-16_ohm_m2": 20.6, "resistivity_times_mean_free_path_along_worst_axis_1e-16_ohm_m2": 55.6}, "ground_state": {"method": "r²SCAN", "program": "dft", "energy_above_hull_meV_per_atom": 13, "magnetic_order": "none"}, "notes_on_the_results": {"notes": ["The plasma frequency is 1.98 eV in the ab plane and 3.50 along c, with a root mean square of 2.58. On their own k-mesh, these sums have 0.19 states per eV and atom at the Fermi level.", "The resistivity times λ is 55.6 × 10⁻¹⁶ Ω m² in the ab plane and 20.6 along c, with a harmonic mean of 35.5."]}, "run_times": {"this_property": ["r²SCAN single point with band energies (12 atoms, 320 k-points, bands at 48 k-points): 14 s on 4 vCPUs (AMD EPYC).", "r²SCAN single point with band energies, 4 runs (12 atoms, 320 k-points): from 6 s (bands at 105 k-points) to 13 s (bands at 320 k-points) on 16 vCPUs (AMD EPYC), summing to 41 s.", "BoltzTraP2, band interpolation and Boltzmann transport, 3 runs (12 atoms, 4 bands): from 4 s (48 irreducible k-points) to 4 s (259 irreducible k-points) on 4 vCPUs (AMD EPYC), summing to 12 s.", "Together these used 13 vCPU-minutes."]}}